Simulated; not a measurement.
{"formula": "MgV6Ge6", "space_group": "P6/mmm", "property": "orbital make-up of the electronic states", "method": {"name": "r²SCAN, with Löwdin's projections of the states", "program": "our DFT code", "known_error": "In our tests on 61 crystals, our DFT code and VASP agreed within 0.05 eV on a centre and 1 point on a share nine times in ten, but another choice of orbitals often changes a share by 10 to 60% of itself, and typically moves a centre by 0.1 eV, or by 0.3 for an early metal's d and 0.7 for a metal's p."}, "notes": ["Our DFT code projects the states on free atoms' orbitals, made orthogonal by Löwdin's method, and our own script averages over energy, so counts and shares are approximate.", "A shell's centre is the mean energy of the middle 80% of its filled states, over all its element's atoms, and its marks are the means around their 10% and 90% points. Its count includes its share of the bonds, so a formally empty shell has one too.", "Energies are from the Fermi level, and states are counted down to −17 eV. A shell may have gaps between its marks, so its centre is a mean and needn't be a level. Weight in a distant band can pull a mark far out, and the centre too.", "Densities of states are of both spins, and are converged to about 5%, except beside narrow peaks and in dips. Those at the Fermi level are averaged over about 0.1 eV, so beside a steep edge they take in its tail.", "The rest of the states lies in shells that aren't named, such as most elements' outer s, or in no orbital, as between the atoms. Most metals' empty p shells aren't projected on, so their neighbours' counts and shares take in part of that weight."], "values": {"filled_shells": {"V 3d": {"electrons_per_atom": 4.0, "centre_eV": -1.74, "lower_mark_eV": -4.5, "upper_mark_eV": -0.3}, "Ge 4s": {"electrons_per_atom": 1.5, "centre_eV": -8.91, "lower_mark_eV": -10.8, "upper_mark_eV": -5.2}, "Ge 4p": {"electrons_per_atom": 3.0, "centre_eV": -3.18, "lower_mark_eV": -6.5, "upper_mark_eV": -1.1}}, "states_at_the_fermi_level_per_eV_per_atom": 0.41, "mean_states_per_eV_per_atom_in_ranges_from_the_fermi_level": {"−1.5 to 0 eV": 0.78, "−0.3 to 0 eV": 0.66, "0 to 0.3 eV": 0.28, "0 to 1.5 eV": 0.62}, "shares_at_the_fermi_level_percent": {"V 3d": 82, "Ge 4p": 11, "Ge 4s": 1, "the rest": 5}, "states_at_the_fermi_level_per_eV_per_atom_of_its_element": {"V 3d": 0.74, "Ge 4s": 0.01, "Ge 4p": 0.099}}, "structure": {"cell": {"a": 5.171, "c": 8.532}, "sites": [["Mg", "1a", 0, 0, 0], ["V", "6i", 0.5, 0, 0.2505], ["Ge", "2c", "1/3", "2/3", 0], ["Ge", "2d", "1/3", "2/3", 0.5], ["Ge", "2e", 0, 0, 0.3019]], "relaxed_in": "r²SCAN", "starting_structure": "a guess, made by putting other elements into another crystal's structure, and relaxing or resizing it with learned potentials"}, "ground_state": {"method": "r²SCAN", "program": "our DFT code", "energy_above_hull_meV_per_atom": 72, "magnetic_order": "none"}, "notes_on_the_results": {"notes": ["Within 1.5 eV of the Fermi level the density of states, per eV and atom and averaged over about 0.1 eV, is highest (1.19) at −1.05 eV. It stays above half of that from −2.08 to −0.83 eV, which reaches beyond those 1.5 eV. Within 1.5 eV of the Fermi level it is lowest (0.23) at +0.15 eV."]}, "run_times": {"this_property": ["Our DFT code, r²SCAN single point with density of states (13 atoms, 256 k-points, 1,800-point k-mesh for the density of states): 15 s on 16 vCPUs (AMD EPYC)."]}}